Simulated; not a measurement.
{"formula": "La2CoSi3", "space_group": "P6/mmm", "property": "Bader charges", "method": {"name": "r²SCAN, with Bader's analysis of the density", "program": "our DFT code", "known_error": "In our tests on over 100 crystals, our DFT code's and VASP's mean charges of an element differed by 0.01 e in the median, and by about 0.3 e at most, in perchlorates, where our DFT code's match a calculation with all the electrons."}, "notes": ["A Bader charge is not an oxidation state: in a salt it's usually smaller, and in an alloy it also counts how the atoms share the space.", "Our own script averages the atoms' charges, and gives any maximum of the density on a bond between two like atoms of a non-metal or metalloid to those atoms.", "Electrons between the atoms, as in an electride, count as an atom's unless the density has a maximum there."], "caution": "The crystal's structure or ground state is in some doubt; see the notes after the results.", "structure": {"cell": {"a": 8.142, "c": 4.402}, "sites": [["La", "1a", 0, 0, 0], ["La", "3f", 0.5, 0, 0], ["Co", "2d", "1/3", "2/3", 0.5], ["Si", "6m", 0.1712, 0.3424, 0.5]], "relaxed_in": "r²SCAN", "starting_structure": "a guess, made by putting other elements into a structure that a learned potential had relaxed, and scaling its cell"}, "values": {"mean_charges_e": {"La": 1.47, "Co": -0.69, "Si": -0.75}, "mean_basin_volumes_Å3": {"La": 22.1, "Co": 18.1, "Si": 21.3}}, "ground_state": {"method": "r²SCAN", "program": "our DFT code", "energy_above_hull_meV_per_atom": 0, "magnetic_order": "antiferromagnetic"}, "notes_on_the_results": {"notes": ["The remaining notes are on the crystal's structure and ground state.", "Only some starts reach its moments, and DFT often gives such a metal moments that the real one lacks, so this one's may not be real.", "In its magnetic order, a distortion shifts atoms by up to 0.01 Å, which is averaged out in the structure that is given."]}, "run_times": {"this_property": ["Our DFT code, r²SCAN single point with Bader charges (24 atoms, 216 k-points, spin-polarised): 2.0 min on 16 vCPUs (AMD EPYC)."]}}